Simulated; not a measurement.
{"series": "Competing phases: a (100) superlattice of rutile TiO₂ and another oxide, with 1 and 1 planes of cations in turn, stress-free", "what_changes": "that oxide", "about": "These values are gathered from the members' own records, and the series may have further members that aren't given here. A pair of members is compared in the methods that have both. The methods disagree on it if two put it in opposite orders, each by more than any stated margin, and it's otherwise too close to tell if one is within that margin. Signs are counted likewise. A percentage is null where the mean size is within the margin. Agreement between methods doesn't show that they're right.", "quantities": [{"quantity": "its energy over the compounds into which it could split, in meV per formula unit", "methods_and_checks": ["DFT in VASP at 0 K, in small ordered cells, from structures that the learned potential PET-MAD proposed. Each functional has its own relaxations, but for HSE06, which is on the r²SCAN+rVV10 structures. For such cells it has no check against measurements."], "members": [{"member": "GeO₂", "r²SCAN+rVV10": 23.0, "PBEsol": 9.0, "LDA": 12.3, "HSE06": 25.9}, {"member": "SnO₂", "r²SCAN+rVV10": 53.4, "PBEsol": 52.7, "LDA": 59.0, "HSE06": 51.0}], "agreement": {"margin": 1.5, "all methods": {"on_each_member's_sign": {"agree": 2, "disagree": 0}, "on_each_pair's_order": {"agree": 1, "disagree": 0}}, "PBEsol against r²SCAN+rVV10": {"on_each_member's_sign": {"agree": 2, "disagree": 0}, "on_each_pair's_order": {"agree": 1, "disagree": 0}, "mean_difference": -7.35, "mean_absolute_difference_as_percent_of_the_mean_size": 19.2, "mean_absolute_difference_in_changes_between_members_as_percent_of_their_mean_size": 43.8}, "LDA against r²SCAN+rVV10": {"on_each_member's_sign": {"agree": 2, "disagree": 0}, "on_each_pair's_order": {"agree": 1, "disagree": 0}, "mean_difference": -2.55, "mean_absolute_difference_as_percent_of_the_mean_size": 21.3, "mean_absolute_difference_in_changes_between_members_as_percent_of_their_mean_size": 53.6}, "HSE06 against r²SCAN+rVV10": {"on_each_member's_sign": {"agree": 2, "disagree": 0}, "on_each_pair's_order": {"agree": 1, "disagree": 0}, "mean_difference": 0.25, "mean_absolute_difference_as_percent_of_the_mean_size": 6.9, "mean_absolute_difference_in_changes_between_members_as_percent_of_their_mean_size": 17.4}}}]}